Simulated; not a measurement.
{"reaction": "TiBr4 + CH3C(O)OH → Ti(CH3C(O)O)Br3 + HBr", "what": "Protolysis in the gas: the CH3C(O)O of CH3C(O)OH takes the place of Br on Ti, and that leaves with its H.", "abbreviations": {"CH3C(O)O": "acetate"}, "about": "One reaction of two uncharged molecules in the gas. The first is a precursor for atomic layer or chemical vapour deposition, a fragment of one or the product of its earlier exchanges, and the other a co-reactant, etchant, by-product or radical that it may meet. Such reactions run where doses overlap, and are only analogues of those on a surface. The reaction was listed by rule, so the same pair may react faster in another way, and its molecules may never have been made. Each is taken as a monomer, though some, such as BH3 and many of Al's, dimerise. Formulas show which atoms are joined, and no multiple bonds.", "method": {"program": "PySCF 2.15.1, in Gaussian basis sets with density fitting. Elements beyond Kr have scalar-relativistic core potentials, and lighter ones no relativity.", "search": "The learned potential OrbMol-v2 searched each molecule's shapes, conformers and spins. It sought the path from random guesses with the bonds half made, and by drawing the free molecules together, and followed each saddle down on both sides. Isomers of one complex are taken to interconvert freely.", "structures": "The lowest few forms of each molecule and the lowest path's saddles were relaxed in ωB97X-D3(BJ), in def2-TZVP with def2-SVP on C and H. So were that path's intermediates, and the reactants' complex and the deepest one where the potential binds them by over 34 kJ/mol, in one whole spin. That functional also gave the harmonic vibrations (by finite differences), the dipoles, the Mayer bond orders and the Hirshfeld charges, whose free atoms are spherical, spin-restricted Hartree–Fock ones.", "energies": "Single points on those structures in def2-TZVPD, with no counterpoise correction. ωB97M-V is the main method, and each molecule has the spin that is lowest in it. Open shells are unrestricted, and so is a singlet saddle, pair's complex or molecule with a partly filled d shell, where ωB97X-D3(BJ) finds that lower. Those states were tested for stability only in that functional, from which the others start. The d⁰ molecules of Cr, Ru and Os were tested too, unless a doubt says otherwise, but are taken as open shells only where all four functionals prefer that by 8 kJ/mol or more, since exact exchange favours it. Other singlet molecules are restricted and untested. r²SCAN has no exact exchange, and usually puts barriers too low. Spin–orbit coupling is left out, but for the levels of free O, OH and halogen atoms, which are from separate first-order PBE0 runs in our DFT code.", "CCSD(T)": "On restricted Hartree–Fock orbitals with a frozen core, in def2-TZVPP, plus MP2's change on going to def2-QZVPP. It isn't extrapolated to a complete basis. Transition metals' outer s and p shells, and the d shells of Ga to Br and In to I, are correlated in these valence bases with no counterpoise correction, which overbinds their saddles and complexes (by up to 26 kJ/mol, or 39%, in a few tests in MP2).", "thermal_terms": "Ideal gases at 1 bar, of rigid rotors with unscaled harmonic vibrations, each in one conformer. The entropy of modes under about 100 cm⁻¹ is damped by Grimme's formula. All the methods share these terms.", "rates": "Transition-state theory from the free reactants over each saddle, with Eckart's tunnelling. That is in series with their meeting, as hard spheres 5 Å across, and with the products' parting, by detailed balance with such a meeting (or for a single product, with its falling apart at kT/h). They're forward rates, in the limit of high pressure, with any complex in a steady state. An error of 10 kJ/mol changes one eightfold at 300 °C. The shared entropies' error can be tenfold too, and isn't in the spread."}, "known_errors": ["Against measurements on small molecules, ωB97M-V missed three of our five marks. Its reaction enthalpies are off by 7 kJ/mol on average (8%) in 27 cases with no transition metal, which passed, and by 20 (24%) in 14 with one, which missed. Its 16 rates of abstraction are off threefold on average, which passed. Its 12 other rates are off twentyfold, and their changes between like cases by 106%, which missed. The worst are its only two of transition metals: Ti(NMe2)4 with NH3 is ten million times too slow, for no known reason, and Fe(CO)4 with H2, which changes spin, 20,000 times too fast. Its 20 activation energies are off by 7 kJ/mol (42%), which missed. In that order CCSD(T), which lacks that Ti case, is off by 6%, 16%, elevenfold, eightfold and 21%. Four more cases have no calculated rate. Nearly all the rates are of silanes and germanes, and none is of Mo, W, Ru, Rh or Ir, nor of an exchange between centres, a silylation, an addition to an oxo or a transfer of O.", "In 47 random cases with a rate, most of them small, a separate search from other random starts gave one over ten times higher in 1 (2%), by 300,000 times, and over ten times lower in 2.", "DFT refines only the potential's lowest saddle for a stage, unless that fails. "], "molecules": {"TiBr4": {"spin": "singlet", "reacting_bonds": ["Ti–Br 2.30 Å, order 1.24"], "dipole_D": 0.0, "symmetry_number": 12}, "CH3C(O)OH": {"spin": "singlet", "reacting_bonds": ["H–O 0.97 Å, order 0.95"], "dipole_D": 1.77, "symmetry_number": 1}, "Ti(CH3C(O)O)Br3": {"spin": "singlet", "reacting_bonds": ["Ti–O 1.99 Å, order 0.70; summed over that group's 2 donor atoms, 1.26"], "dipole_D": 4.18, "symmetry_number": 1}, "HBr": {"spin": "singlet", "reacting_bonds": ["H–Br 1.42 Å, order 0.99"], "dipole_D": 0.95, "symmetry_number": 1}}, "reaction_enthalpy_at_298_K_kJ_mol": {"ωB97M-V": 3.6, "PW6B95-D3(BJ)": 10.7, "PBE0-D3(BJ)": 13.2, "r²SCAN-D4": 5.3, "CCSD(T)": 7.0, "range": "9.6 kJ/mol, of values near zero", "signs": "agree"}, "of_which_zero_point_kJ_mol": -13.6, "reaction_entropy_at_298_K_J_mol_K": -8.6, "ωB97M-V_reaction_free_energy_at_1_bar_kJ_mol": {"100 °C": 7.1, "200 °C": 8.1, "300 °C": 9.0, "400 °C": 9.9}, "paths": [{"whole_spin": "singlet", "tries": 192, "path": "The lowest found. A lower one may exist.", "stages": [{"saddle_between": "the reactants' complex and the products' complex, by descents in DFT", "imaginary_mode_cm-1": "30i", "enthalpy_over_the_free_reactants_at_298_K_kJ_mol": {"ωB97M-V": 6.5, "PW6B95-D3(BJ)": 10.1, "PBE0-D3(BJ)": 8.9, "r²SCAN-D4": 6.8, "range": "3.6 kJ/mol, 45% of their mean size", "signs": "agree"}, "of_which_zero_point_kJ_mol": -9.5, "entropy_at_298_K_J_mol_K": -153.3, "parting": ["Ti–Br 3.23 Å, order 0.20", "H–O 1.83 Å, order 0.08"], "forming": ["Ti–O 1.79 Å, order 0.88; summed over that group's 2 donor atoms, 0.91", "H–Br 1.45 Å, order 0.89"], "charge_on_the_first_reactants_atoms_e": 0.0, "structure_Å": "Ti 0.00 0.00 0.00; Br 0.90 1.72 1.27; Br -2.24 0.58 -0.10; Br -1.14 -2.59 -1.56; Br 1.19 0.21 -1.97; C 1.87 -2.42 2.60; H 2.59 -1.59 2.51; H 1.18 -2.17 3.43; H 2.40 -3.36 2.82; C 1.09 -2.55 1.33; O 0.44 -1.42 0.99; O 1.00 -3.55 0.65; H -0.18 -3.27 -0.72"}], "lowest_complexes_found": [{"what": "the reactants' complex", "enthalpy_over_the_free_reactants_at_298_K_kJ_mol": {"ωB97M-V": -45.1, "PW6B95-D3(BJ)": -43.3, "PBE0-D3(BJ)": -46.0, "r²SCAN-D4": -45.8, "range": "2.7 kJ/mol, 6% of their mean size", "signs": "agree"}, "entropy_at_298_K_J_mol_K": -145.0, "parting": ["Ti–Br 2.41 Å, order 0.96", "H–O 0.99 Å, order 0.89"], "forming": ["Ti–O 2.14 Å, order 0.32", "H–Br 2.24 Å, order 0.14"], "charge_on_the_first_reactants_atoms_e": -0.2}]}], "rates": {"°C": [100, 200, 300, 400], "log10_rate_constant_cm3_per_molecule_and_s": {"ωB97M-V": [-15.4, -15.1, -14.9, -14.7], "PW6B95-D3(BJ)": [-15.9, -15.5, -15.2, -15.0], "PBE0-D3(BJ)": [-15.8, -15.4, -15.1, -14.9], "r²SCAN-D4": [-15.5, -15.2, -14.9, -14.7], "range": [0.5, 0.4, 0.3, 0.3]}, "ωB97M-V_log10_chance_per_collision": [-5.9, -5.7, -5.5, -5.3], "ωB97M-V_limited_at_300_°C_by": "a saddle", "ωB97M-V_tunnelling_factor_at_the_highest_saddle": [1.0, 1.0, 1.0, 1.0]}, "run_times": ["search over shapes, conformers and spins, with the learned potential OrbMol-v2, 4 runs (2 to 11 atoms): 14 to 24 s each on 4 vCPUs (AMD EPYC, Intel Xeon).", "ωB97X-D3(BJ) relaxations and vibrations, and single points in four functionals, in PySCF, 2 runs (5 to 11 atoms): 581 to 2,612 s each on 8 vCPUs (AMD EPYC).", "ωB97X-D3(BJ) relaxations and vibrations, and single points in four functionals, in PySCF, 2 runs (2 to 8 atoms): 10 to 142 s each on 4 vCPUs (AMD EPYC).", "search for a reaction's path, with the learned potential OrbMol-v2, 2 runs (13 atoms): 260 to 372 s each on 16 vCPUs (AMD EPYC, Intel Xeon).", "ωB97X-D3(BJ) saddle search and vibrations, and single points in four functionals, in PySCF (13 atoms): 9,408 s on 16 vCPUs (AMD EPYC).", "ωB97X-D3(BJ) relaxation of a complex, its vibrations, and single points in four functionals, in PySCF (13 atoms): 2,490 s on 16 vCPUs (AMD EPYC).", "CCSD(T) in a triple-zeta basis, and MP2 in that and a quadruple-zeta one, in PySCF (5 atoms): 996 s on 16 vCPUs (AMD EPYC).", "CCSD(T) in a triple-zeta basis, and MP2 in that and a quadruple-zeta one, in PySCF (8 atoms): 94 s on 8 vCPUs (AMD EPYC).", "CCSD(T) in a triple-zeta basis, and MP2 in that and a quadruple-zeta one, in PySCF (11 atoms): 7,700 s on 32 vCPUs (AMD EPYC).", "CCSD(T) in a triple-zeta basis, and MP2 in that and a quadruple-zeta one, in PySCF (2 atoms): 6 s on 4 vCPUs (AMD EPYC)."]}